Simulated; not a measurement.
{"formula": "PbPa2O6", "space_group": "P-3m1", "property": "phonon spectrum", "method": {"name": "harmonic phonons by finite displacements in r²SCAN", "program": "Our DFT code for the forces and phonopy 4.13 for the interpolation, with our own scripts for the force constants and sums", "known_error": "In our tests of r²SCAN on insulators without moments, the highest optical frequency at Γ, without any longitudinal shift, was typically 1.3% from the measured one (91 crystals) and the entropy at 298 K 1.2% (62), with nine in ten within about 6 and 4%, but one soft polar mode was 30% too low."}, "notes": ["The force constants are from frozen waves at 8 distinct wavevectors, on a superlattice that is at least 15 Å across.", "The LO–TO splitting is from Born charges and ε∞ found by perturbation theory in our DFT code with r²SCAN.", "The sums over the modes are given whether or not the crystal survives to each temperature, and leave out anharmonicity and thermal expansion.", "An instability between the calculated wavevectors could be missed, as could a weak one to a uniform strain.", "The Debye temperature is that of a Debye spectrum with the same mean frequency, and can lie far from the usual one, which rests on the sound waves.", "The dispersion's lines are in the reciprocal axes of the conventional cell, and run from Γ up to the wave that doubles the primitive cell. A point with * is interpolated, which is least sure for the lowest branches, and can make a real mode imaginary. At ζ = 0 the longitudinal modes have their shift for that direction.", "The vibrations are calculated without spin–orbit coupling, which can shift them with such heavy atoms.", "The remaining notes are on the crystal's structure and ground state.", "Few compounds of Pa have been made, so a missing competing phase is likelier than usual.", "Where empty 5f levels set the gap, that in r²SCAN can be far narrower than a hybrid functional's, and we haven't tested it against measurement.", "With spin–orbit coupling a gap in r²SCAN is usually too narrow, so it needn't be nearer the real one than the gap without."], "values": {"has_imaginary_modes": false, "highest_frequency_cm-1": 686, "optical_frequencies_at_gamma_cm-1": [50, 50, 86, 86, 90, 148, 210, 210, 276, 276, 292, 292, 322, 342, 342, 360, 398, 426, 460, 460, 489, 489, 608, 685], "frequencies_at_zone_boundary_cm-1": {"A": [40, 40, 41, 41, 68, 82, 82, 91, 160, 208, 208, 266, 266, 309, 309, 334, 334, 349, 354, 426, 460, 460, 488, 488, 588, 677, 686], "M": [46, 57, 87, 96, 98, 111, 120, 132, 157, 178, 205, 213, 221, 264, 265, 310, 336, 355, 396, 403, 436, 446, 457, 487, 487, 628, 652], "L": [48, 57, 85, 94, 102, 112, 123, 150, 160, 162, 170, 209, 252, 256, 287, 293, 333, 363, 408, 411, 444, 445, 452, 461, 488, 635, 649]}, "dispersion_cm-1": {"(ζ, 0, 0)": {"ζ = 0": [0, 0, 0, 50, 55, 87, 87, 90, 148, 210, 249, 276, 276, 292, 322, 342, 342, 360, 398, 426, 447, 460, 489, 489, 557, 608, 685], "ζ = 1/4": [48, 50, 65, 74, 86, 94, 109, 136, 151, 197, 208, 219, 243, 255, 306, 332, 345, 349, 389, 430, 453, 455, 475, 488, 513, 631, 650], "ζ = 1/2": [46, 57, 87, 96, 98, 111, 120, 132, 157, 178, 205, 213, 221, 264, 265, 310, 336, 355, 396, 403, 436, 446, 457, 487, 487, 628, 652]}, "(ζ, ζ, 0)": {"ζ = 0": [0, 0, 0, 50, 55, 87, 87, 90, 148, 210, 249, 276, 276, 292, 322, 342, 342, 360, 398, 426, 447, 460, 489, 489, 557, 608, 685], "ζ = 1/3*": [43, 77, 77, 108, 108, 131, 147, 147, 154, 161, 200, 200, 216, 272, 272, 285, 330, 330, 398, 399, 428, 428, 472, 472, 489, 646, 646], "ζ = 1/2": [46, 57, 87, 96, 98, 111, 120, 132, 157, 178, 205, 213, 221, 264, 265, 310, 336, 355, 396, 403, 436, 446, 457, 487, 487, 628, 652]}, "(0, 0, ζ)": {"ζ = 0": [0, 0, 0, 50, 50, 87, 87, 129, 148, 210, 210, 276, 276, 292, 292, 342, 342, 343, 360, 426, 460, 460, 489, 489, 588, 678, 685], "ζ = 1/4*": [24, 24, 40, 48, 48, 84, 84, 113, 155, 209, 209, 270, 270, 301, 301, 339, 339, 345, 358, 425, 460, 460, 488, 488, 588, 678, 685], "ζ = 1/2": [40, 40, 41, 41, 68, 82, 82, 91, 160, 208, 208, 266, 266, 309, 309, 334, 334, 349, 354, 426, 460, 460, 488, 488, 588, 677, 686]}}, "density_of_states": {"bin_width_cm-1": 40, "percent_of_modes": [1, 10, 13, 8, 8, 7, 6, 6, 8, 4, 6, 10, 5, 1, 0, 3, 4, 0]}, "mean_frequency_cm-1": 285, "mean_frequency_by_element_cm-1": {"Pb": 69, "Pa": 144, "O": 368}, "debye_temperature_of_the_mean_frequency_K": 547, "widest_gap_cm-1": 18, "branch_groups": [{"branches": 25, "range_cm-1": [0, 590], "kinetic_energy_percent": {"O": 64, "Pa": 24, "Pb": 12}}, {"branches": 2, "range_cm-1": [608, 686], "kinetic_energy_percent": {"O": 98}}], "zero_point_energy_meV_per_atom": 53.1, "vibrational_free_energy_meV_per_atom": {"50 K": 53, "100 K": 50, "200 K": 36, "298 K": 14, "600 K": -92, "1000 K": -290}, "vibrational_entropy_J_per_K_mol_atoms": {"50 K": 2.9, "100 K": 8.1, "200 K": 17.7, "298 K": 25.4, "600 K": 41.0, "1000 K": 53.4}, "isochoric_heat_capacity_J_per_K_mol_atoms": {"50 K": 5.0, "100 K": 10.4, "200 K": 17.4, "298 K": 20.7, "600 K": 23.7, "1000 K": 24.5}, "isochoric_specific_heat_at_298_K_J_per_g_K": 0.243, "mean_on_site_force_constant_N_per_m": {"Pb": 81, "Pa": 386, "O": 148}, "rms_displacement_along_one_axis_at_298_K_Å": {"Pb": 0.102, "Pa": 0.058, "O": 0.091}, "rms_displacement_along_one_axis_at_0_K_Å": {"Pb": 0.037, "Pa": 0.025, "O": 0.06}, "rms_displacement_by_axis_at_298_K_Å": {"Pb": {"c": 0.113, "perpendicular to c": 0.096}, "Pa": {"c": 0.058, "perpendicular to c": 0.058}, "O": {"c": 0.09, "perpendicular to c": 0.091}}}, "structure": {"cell": {"a": 3.921, "c": 9.657}, "sites": [["Pb", "1a", 0, 0, 0], ["Pa", "2d", "1/3", "2/3", 0.3384], ["O", "2c", 0, 0, 0.2936], ["O", "2d", "1/3", "2/3", 0.127], ["O", "2d", "1/3", "2/3", 0.5751]], "relaxed_in": "r²SCAN", "starting_structure": "a guess, made by putting other elements into another crystal's structure, and relaxing or resizing it with learned potentials"}, "ground_state": {"method": "r²SCAN", "program": "our DFT code", "energy_above_hull_meV_per_atom": 0, "magnetic_order": "none"}, "repeats": [{"of": "harmonic phonons", "report": ["VASP repeated the harmonic phonons with r²SCAN, on our DFT code's structure, at all its wavevectors. The Born charges and ε∞ are our DFT code's.", "Stability of the harmonic phonons in r²SCAN: no mode is imaginary at the wavevectors that were calculated, and the interpolation finds none between them, though it can miss a weak instability to a uniform strain.", "At Γ the optical modes are at 51 (×2), 87 (×2), 91, 149, 211 (×2), 277 (×2), 293 (×2), 323, 344 (×2), 361, 405, 428, 462 (×2), 490 (×2), 612 and 691 cm⁻¹. That is without the field of a longitudinal wave, which raises no mode above the highest. The whole spectrum's top is 692 cm⁻¹.", "On the zone's boundary, where a wave doubles the cell, the lowest mode at each point is 41 cm⁻¹ at A, 48 cm⁻¹ at M and 49 cm⁻¹ at L. The softest has 95% of its kinetic energy on Pb, and moves the atoms mostly perpendicular to c. Pb moves furthest.", "Branches, with each element's share of their kinetic energy: 25 from 0 to 592 cm⁻¹ (64% O, 24% Pa, 12% Pb); 2 from 612 to 692 cm⁻¹ (98% O). The gap between them is 20 cm⁻¹ wide, and the frequency of its upper edge is 1.03 times that of its lower edge.", "The mean frequency is 287 cm⁻¹. By element it is 70 for Pb, 145 for Pa and 371 for O. At 298 K the root-mean-square displacement along one axis, averaged over all directions, is 0.100 Å for Pb, 0.058 Å for Pa and 0.090 Å for O.", "The zero-point energy is 53.4 meV per atom, and the vibrational free energy, with it, is 15 meV per atom at 298 K, −91 at 600 K and −288 at 1000 K. At 298 K the entropy is 25.2 and the heat capacity at constant volume 20.6 J/(K·mol of atoms), which is 83% of 3R. These leave out anharmonicity and thermal expansion.", "For this check both codes moved the atoms by about 0.025 Å, and not the first run's 0.003, so our test by energy that the electrons kept their state is looser. VASP's energy at rest isn't tested, since the codes' energies can't be compared.", "VASP repeated the forces on our DFT code's structure."], "run_times": {"this_calculation": ["Our DFT code, r²SCAN single point, 10 runs (9 atoms, 192 k-points): 29 to 61 s each on 4 vCPUs (Intel Xeon), summing to 7.1 min.", "Our DFT code, r²SCAN single point, 59 runs: from 14 s (18 atoms, 96 k-points) to 93 s (36 atoms, 48 k-points) on 16 vCPUs (Intel Xeon), summing to 46 min.", "phonopy, phonon spectrum and thermal properties from given force constants (9 atoms): 2 s on 4 vCPUs (AMD EPYC)."]}}], "notes_on_the_results": {"notes": ["The optical frequencies at Γ are without the shift of the longitudinal modes, which takes none above the highest.", "The zone's boundary is listed only where a wave doubles the cell. The softest mode there has 96% of its kinetic energy on Pb, and moves the atoms mostly perpendicular to c. Pb moves furthest."]}, "run_times": {"this_property": ["Our DFT code, r²SCAN single point, 11 runs (9 atoms, 192 k-points): 12 to 49 s each on 4 vCPUs (Intel Xeon), summing to 7.1 min.", "Our DFT code, r²SCAN single point, 59 runs: from 13 s (18 atoms, 96 k-points) to 1.7 min (36 atoms, 48 k-points) on 16 vCPUs, summing to 47 min.", "Our DFT code, r²SCAN DFPT permittivity and Born charges with their ground state (9 atoms, 144 k-points): 56 s on 16 vCPUs (Intel Xeon).", "phonopy, phonon spectrum and thermal properties from given force constants (9 atoms): 3 s on 4 vCPUs (AMD EPYC).", "phonopy, phonon density of states from given force constants (9 atoms): 3 s on 4 vCPUs (AMD EPYC).", "phonopy, phonon dispersion from given force constants (9 atoms): 2 s on 4 vCPUs (AMD EPYC).", "Together these used 13 vCPU-hours."]}}